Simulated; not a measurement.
{"formula": "Y5Fe2S2", "space_group": "Cmcm", "property": "Bader charges", "method": {"name": "r²SCAN, with Bader's analysis of the density", "program": "our DFT code", "known_error": "In our tests on over 100 crystals, our DFT code's and VASP's mean charges of an element differed by 0.01 e in the median, and by about 0.3 e at most, in perchlorates, where our DFT code's match a calculation with all the electrons."}, "notes": ["Sites are numbered by element in the order of the structure's list, and are given only where an element's atoms differ by 0.05 e or more.", "A Bader charge is not an oxidation state: in a salt it's usually smaller, and in an alloy it also counts how the atoms share the space.", "Our own script averages the atoms' charges, and gives any maximum of the density on a bond between two like atoms of a non-metal or metalloid to those atoms.", "Electrons between the atoms, as in an electride, count as an atom's unless the density has a maximum there.", "The remaining notes are on the crystal's structure and ground state.", "r²SCAN can give a metal moments that are too large, or that the real one lacks, and can choose the wrong order."], "caution": "The crystal's structure or ground state is in some doubt; see the notes after the results.", "values": {"mean_charges_e": {"Y": 1.32, "Fe": -1.65, "S": -1.66}, "charges_of_unlike_sites_e": {"Y1": 0.75, "Y2": 1.45, "Y3": 1.49, "Fe1": -1.68, "Fe2": -1.62}, "mean_basin_volumes_Å3": {"Y": 18.8, "Fe": 24.5, "S": 27.8}}, "structure": {"cell": {"a": 3.753, "b": 14.607, "c": 14.499}, "sites": [["Y", "4c", 0, 0.1015, 0.25], ["Y", "8f", 0, 0.2559, 0.6093], ["Y", "8f", 0, 0.4553, 0.1083], ["Fe", "4c", 0, 0.3102, 0.25], ["Fe", "4c", 0, 0.9022, 0.25], ["S", "8f", 0, 0.1141, 0.0377]], "relaxed_in": "r²SCAN", "starting_structure": "a guess, made by putting other elements into another crystal's structure, and relaxing or resizing it with learned potentials"}, "ground_state": {"method": "r²SCAN", "program": "our DFT code", "energy_above_hull_meV_per_atom": 154, "magnetic_order": "antiferromagnetic"}, "notes_on_the_results": {"notes": ["The remaining notes are on the crystal's structure and ground state.", "In its magnetic order, a distortion shifts atoms by up to 0.02 Å, which is averaged out in the structure that is given."]}, "run_times": {"this_property": ["Our DFT code, r²SCAN single point with Bader charges (36 atoms, 150 k-points, spin-polarised): 7.7 min on 16 vCPUs (Intel Xeon)."]}}